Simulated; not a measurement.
{"reaction": "Ru(cymene)(tmm) + H → Ru(cyclo[C(CH(CH3)2)CHCHC(CH2)CHCH])(tmm) + H2", "what": "Abstraction in the gas: H takes H from C.", "abbreviations": {"tmm": "trimethylenemethane, C4H6", "cymene": "p-cymene, C10H14"}, "about": "One reaction of two uncharged molecules in the gas. The first is a precursor for atomic layer or chemical vapour deposition, a fragment of one or the product of its earlier exchanges, and the other a co-reactant, etchant, by-product or radical that it may meet. Such reactions run where doses overlap, and are only analogues of those on a surface. The reaction was listed by rule, so the same pair may react faster in another way, and its molecules may never have been made. Each is taken as a monomer, though some, such as BH3 and many of Al's, dimerise. Formulas show which atoms are joined, and no multiple bonds.", "method": {"program": "PySCF 2.15.1, in Gaussian basis sets with density fitting. Elements beyond Kr have scalar-relativistic core potentials, and lighter ones no relativity.", "search": "The learned potential OrbMol-v2 searched each molecule's shapes, conformers and spins. It sought the path from random guesses with the bonds half made, and by drawing the free molecules together, and followed each saddle down on both sides. Isomers of one complex are taken to interconvert freely.", "structures": "The lowest few forms of each molecule and the lowest path's saddles were relaxed in ωB97X-D3(BJ), in def2-TZVP with def2-SVP on C and H. So were that path's intermediates, and the reactants' complex and the deepest one where the potential binds them by over 34 kJ/mol, in one whole spin. That functional also gave the harmonic vibrations (by finite differences), the dipoles, the Mayer bond orders and the Hirshfeld charges, whose free atoms are spherical, spin-restricted Hartree–Fock ones.", "energies": "Single points on those structures in def2-TZVPD, with no counterpoise correction. ωB97M-V is the main method, and each molecule has the spin that is lowest in it. Open shells are unrestricted, and so is a singlet saddle, pair's complex or molecule with a partly filled d shell, where ωB97X-D3(BJ) finds that lower. Those states were tested for stability only in that functional, from which the others start. The d⁰ molecules of Cr, Ru and Os were tested too, unless a doubt says otherwise, but are taken as open shells only where all four functionals prefer that by 8 kJ/mol or more, since exact exchange favours it. Other singlet molecules are restricted and untested. r²SCAN has no exact exchange, and usually puts barriers too low. Spin–orbit coupling is left out, but for the levels of free O, OH and halogen atoms, which are from separate first-order PBE0 runs in our DFT code.", "thermal_terms": "Ideal gases at 1 bar, of rigid rotors with unscaled harmonic vibrations, each in one conformer. The entropy of modes under about 100 cm⁻¹ is damped by Grimme's formula. All the methods share these terms.", "rates": "Transition-state theory from the free reactants over each saddle, with Eckart's tunnelling. That is in series with their meeting, as hard spheres 5 Å across, and with the products' parting, by detailed balance with such a meeting (or for a single product, with its falling apart at kT/h). They're forward rates, in the limit of high pressure, with any complex in a steady state. An error of 10 kJ/mol changes one eightfold at 300 °C. The shared entropies' error can be tenfold too, and isn't in the spread."}, "known_errors": ["Against measurements on small molecules, ωB97M-V missed three of our five marks. Its reaction enthalpies are off by 7 kJ/mol on average (8%) in 27 cases with no transition metal, which passed, and by 20 (24%) in 14 with one, which missed. Its 16 rates of abstraction are off threefold on average, which passed. Its 12 other rates are off twentyfold, and their changes between like cases by 106%, which missed. The worst are its only two of transition metals: Ti(NMe2)4 with NH3 is ten million times too slow, for no known reason, and Fe(CO)4 with H2, which changes spin, 20,000 times too fast. Its 20 activation energies are off by 7 kJ/mol (42%), which missed. In that order CCSD(T), which lacks that Ti case, is off by 6%, 16%, elevenfold, eightfold and 21%. Four more cases have no calculated rate. Nearly all the rates are of silanes and germanes, and none is of Mo, W, Ru, Rh or Ir, nor of an exchange between centres, a silylation, an addition to an oxo or a transfer of O.", "In 47 random cases with a rate, most of them small, a separate search from other random starts gave one over ten times higher in 1 (2%), by 300,000 times, and over ten times lower in 2.", "DFT refines only the potential's lowest saddle for a stage, unless that fails. "], "molecules": {"Ru(cymene)(tmm)": {"spin": "singlet", "reacting_bonds": ["C–H 1.10 Å, order 0.96"], "charges_e": ["Ru +0.34", "C -0.10"], "dipole_D": 2.53, "symmetry_number": 1}, "H": {"spin": "doublet", "dipole_D": 0.0, "symmetry_number": 1}, "Ru(cyclo[C(CH(CH3)2)CHCHC(CH2)CHCH])(tmm)": {"spin": "doublet", "charges_e": ["Ru +0.35"], "dipole_D": 2.05, "symmetry_number": 1}, "H2": {"spin": "singlet", "reacting_bonds": ["H–H 0.76 Å, order 1.00"], "dipole_D": 0.0, "symmetry_number": 2}}, "reaction_enthalpy_at_298_K_kJ_mol": {"ωB97M-V": -46.4, "PW6B95-D3(BJ)": -58.2, "PBE0-D3(BJ)": -48.9, "r²SCAN-D4": -72.1, "range": "25.7 kJ/mol, 46% of their mean size", "signs": "agree"}, "of_which_zero_point_kJ_mol": -8.7, "reaction_entropy_at_298_K_J_mol_K": 12.0, "ωB97M-V_reaction_free_energy_at_1_bar_kJ_mol": {"100 °C": -51.0, "200 °C": -52.7, "300 °C": -54.5, "400 °C": -56.3}, "paths": [{"whole_spin": "doublet", "tries": 224, "path": "The lowest found. A lower one may exist.", "stages": [{"saddle_between": "the reactants' complex and the products' complex, by descents on the potential, whose saddle is like this one", "imaginary_mode_cm-1": "1512i", "enthalpy_over_the_free_reactants_at_298_K_kJ_mol": {"ωB97M-V": 27.2, "PW6B95-D3(BJ)": 14.1, "PBE0-D3(BJ)": 10.2, "r²SCAN-D4": -9.3, "range": "36.5 kJ/mol, 240% of their mean size", "signs": "differ"}, "of_which_zero_point_kJ_mol": -6.0, "entropy_at_298_K_J_mol_K": -101.2, "parting": ["C–H 1.31 Å, order 0.53"], "forming": ["H–H 0.98 Å, order 0.46"], "charge_on_the_first_reactants_atoms_e": 0.04, "spin_on_them": 0.54, "structure_Å": "Ru 0.00 0.00 0.00; C 0.26 1.20 -1.77; H 1.09 1.91 -1.74; H -0.67 1.59 -2.20; C 0.56 -0.19 -1.93; C -0.59 -1.05 -1.79; H -1.54 -0.73 -2.23; H -0.42 -2.13 -1.77; C 1.70 -0.63 -1.17; H 2.57 0.03 -1.12; H 1.92 -1.70 -1.15; C -2.82 1.67 0.73; H -3.56 1.08 0.17; H -3.51 2.04 1.79; H -2.60 2.63 0.25; C -1.64 0.91 1.19; C -1.66 -0.50 1.32; H -2.57 -1.04 1.04; C -0.53 -1.24 1.77; H -0.59 -2.32 1.82; C 0.70 -0.57 2.01; C 1.96 -1.31 2.42; H 2.79 -0.78 1.93; C 2.14 -1.20 3.94; H 2.17 -0.15 4.27; H 3.08 -1.68 4.26; H 1.31 -1.69 4.47; C 1.99 -2.77 1.97; H 1.26 -3.38 2.51; H 2.99 -3.20 2.16; H 1.78 -2.85 0.89; C 0.74 0.86 1.90; H 1.68 1.38 2.07; C -0.40 1.57 1.46; H -0.32 2.65 1.29; H -4.03 2.32 2.58"}], "lowest_complexes_found": [{"what": "the reactants' complex", "enthalpy_over_the_free_reactants_at_298_K_kJ_mol": {"ωB97M-V": 0.6, "PW6B95-D3(BJ)": -0.1, "PBE0-D3(BJ)": -0.1, "r²SCAN-D4": -0.1, "range": "0.7 kJ/mol, of values near zero", "signs": "too near zero to tell"}, "entropy_at_298_K_J_mol_K": -60.2, "parting": ["C–H 1.10 Å, order 0.96"], "forming": ["H–H 5.30 Å, order 0.00"], "charge_on_the_first_reactants_atoms_e": -0.01, "spin_on_them": 0.02}]}], "rates": {"°C": [100, 200, 300, 400], "log10_rate_constant_cm3_per_molecule_and_s": {"ωB97M-V": [-14.8, -14.1, -13.6, -13.2], "PW6B95-D3(BJ)": [-13.1, -12.7, -12.4, -12.2], "PBE0-D3(BJ)": [-12.6, -12.3, -12.1, -11.9], "r²SCAN-D4": [-10.4, -10.5, -10.5, -10.5], "range": [4.4, 3.6, 3.1, 2.7]}, "ωB97M-V_log10_chance_per_collision": [-6.2, -5.5, -5.0, -4.6], "ωB97M-V_limited_at_300_°C_by": "a saddle", "ωB97M-V_tunnelling_factor_at_the_highest_saddle": [4.8, 2.6, 1.9, 1.6]}, "run_times": ["search over shapes, conformers and spins, with the learned potential OrbMol-v2, 2 runs (34 to 35 atoms): 270 to 323 s each on 16 vCPUs (AMD EPYC).", "ωB97X-D3(BJ) relaxations and vibrations, and single points in four functionals, in PySCF, 2 runs (34 to 35 atoms): 7,254 to 8,471 s each on 16 vCPUs (AMD EPYC).", "ωB97X-D3(BJ) relaxations and vibrations, and single points in four functionals, in PySCF, 2 runs (1 to 2 atoms): 3 to 8 s each on 4 vCPUs (AMD EPYC).", "search over shapes, conformers and spins, with the learned potential OrbMol-v2 (2 atoms): 12 s on 4 vCPUs (Intel Xeon).", "search for a reaction's path, with the learned potential OrbMol-v2, 2 runs (36 atoms): 1,711 to 2,012 s each on 16 vCPUs (AMD EPYC).", "ωB97X-D3(BJ) saddle search and vibrations, and single points in four functionals, in PySCF (36 atoms): 8,295 s on 16 vCPUs (AMD EPYC).", "ωB97X-D3(BJ) relaxation of a complex, its vibrations, and single points in four functionals, in PySCF (36 atoms): 9,250 s on 16 vCPUs (AMD EPYC)."]}